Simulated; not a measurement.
{"formula": "NaEu4S5", "space_group": "I4/m", "property": "magnetic ground state among collinear orders", "method": {"name": "r²SCAN+rVV10", "program": "dft", "known_error": "On compounds whose moments are Eu's in our tests, it told rightly whether a magnet has a net moment or is an antiferromagnet in 40 of 65, gave a net moment to 25 of the 51 antiferromagnets, and gave moments to all 6 that have no magnetic order. Its competing phases and elements may have used any of our builds. Put on one zero, their energies agreed within 0.13 meV per atom in nine of ten, but about one magnetic run in fifty ended in another state."}, "notes": ["The moments are spins alone, and a site's is that within a sphere whose radius is about 0.4 of its atom's shortest bond.", "A label such as S1 counts that element's sites, in the structure's order.", "The polarisation is averaged over about 0.1 eV.", "r²SCAN can make the volume of a compound of divalent Eu 5% too small."], "caution": "Some of these results are doubtful; see the notes after them.", "values": {"magnetic_order": "ferromagnetic", "kind_of_order_is_decided_in_this_method": true, "net_moment_μB_per_formula_unit": 27.0, "magnetisation_T": 1.28, "site_moments_μB": {"Eu": 6.65, "S1": -0.06, "S2": -0.07}, "spin_polarisation_at_fermi_level_percent": 100, "whole_band_gap_of_the_insulating_spin_eV": 2.87, "list_of_orders": [{"order": "parallel spins", "energy_meV_per_magnetic_atom": 0}, {"order": "spins opposed in 1/4 of the Eu–Eu pairs at 4.08 Å, none at 5.76 Å, all at 5.80 Å and none at 5.82 Å", "energy_meV_per_magnetic_atom": 15.0}, {"order": "spins opposed in 1/4 of the Eu–Eu pairs at 4.08 Å, all at 5.76 Å, none at 5.80 Å and half at 5.82 Å", "energy_meV_per_magnetic_atom": 16.1}, {"order": "spins opposed in 1/4 of the Eu–Eu pairs at 4.08 Å, none at 5.76 Å, none at 5.80 Å and all at 5.82 Å", "energy_meV_per_magnetic_atom": 18.7}, {"order": "spins opposed in half of the Eu–Eu pairs at 4.08 Å, all at 5.76 Å, all at 5.80 Å and all at 5.82 Å", "energy_meV_per_magnetic_atom": 19.6}]}, "structure": {"cell": {"a": 9.199, "c": 5.802}, "sites": [["Na", "2a", 0, 0, 0], ["Eu", "8h", 0.2035, 0.3986, 0], ["S", "2b", 0, 0, 0.5], ["S", "8h", 0.1021, 0.6937, 0]], "relaxed_in": "r²SCAN+rVV10", "starting_structure": "a guess, made by putting other elements into another crystal's structure, and relaxing or resizing it with learned potentials"}, "ground_state": {"method": "r²SCAN+rVV10", "program": "dft", "energy_above_hull_meV_per_atom": 0}, "notes_on_the_results": {"notes": ["By their coarse meshes of k-points, the list's energies can be several meV off.", "The pairs that S bridges at over 140° are Eu–S–Eu at 5.76 to 5.82 Å (176 to 180°).", "This is the lowest state found from 11 collinear starts. The list's distances and energies, per Eu, are from rougher runs with fewer k-points, on the structure relaxed from parallel spins. With the two compared states relaxed and with the full k-points, the best other state (spins opposed in 1/4 of the pairs at 4.08 Å, all at 5.76 Å, none at 5.80 Å and half at 5.82 Å) lies 15.8 meV per Eu higher. The list leaves out further states, from +19.2 up.", "It is a half-metal, with its gap in the minority spin. r²SCAN puts europium's filled 4f states too high, which often closes a gap, and then makes its magnetic order and spin polarisation unreliable. In that functional the crystal's electrons nearly fill whole bands, so the real one may well be a semiconductor.", "r²SCAN+rVV10 can choose the wrong magnetic order in a metal."]}}